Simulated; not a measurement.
{"formula": "Rb2SnTe3O12", "space_group": "R-3m", "property": "Bader charges", "method": {"name": "r²SCAN, with Bader's analysis of the density", "program": "our DFT code", "known_error": "In our tests on over 100 crystals, our DFT code's and VASP's mean charges of an element differed by 0.01 e in the median, and by about 0.3 e at most, in perchlorates, where our DFT code's match a calculation with all the electrons."}, "notes": ["A Bader charge is not an oxidation state: in a salt it's usually smaller, and in an alloy it also counts how the atoms share the space.", "Our own script averages the atoms' charges, and gives any maximum of the density on a bond between two like atoms of a non-metal or metalloid to those atoms.", "The values leave out spin–orbit coupling.", "The remaining notes are on the crystal's structure and ground state.", "The gap of an oxide of Zn, Cd, In or tetravalent Sn in r²SCAN is often half the real one."], "values": {"mean_charges_e": {"Rb": 0.92, "Sn": 2.67, "Te": 3.52, "O": -1.25}, "mean_basin_volumes_Å3": {"Rb": 27.8, "Sn": 9.6, "Te": 8.3, "O": 14.6}}, "structure": {"cell": {"a": 7.232, "c": 17.615}, "sites": [["Rb", "6c", 0, 0, 0.3741], ["Sn", "3a", 0, 0, 0], ["Te", "9d", 0.5, 0, 0.5], ["O", "18h", 0.1312, 0.8688, 0.1877], ["O", "18h", 0.1378, 0.8622, 0.9378]], "relaxed_in": "r²SCAN", "starting_structure": "a guess, made by putting other elements into another crystal's structure, and relaxing or resizing it with learned potentials"}, "ground_state": {"method": "r²SCAN", "program": "our DFT code", "energy_above_hull_meV_per_atom": 0, "magnetic_order": "none"}, "run_times": {"this_property": ["Our DFT code, r²SCAN single point with Bader charges (18 atoms, 5×5×5 k-mesh): 14 s on 4 vCPUs (AMD EPYC)."]}}